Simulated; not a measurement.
{"reaction": "Al(C2H5)3 + SiH2Cl2 → Al(C2H5)2Cl + SiH2ClCH2CH3", "what": "Exchange of ligands in the gas: C2H5 on Al changes places with Cl on the Si of SiH2Cl2.", "about": "One reaction of two uncharged molecules in the gas. The first is a precursor for atomic layer or chemical vapour deposition, a fragment of one or the product of its earlier exchanges, and the other a co-reactant, etchant, by-product or radical that it may meet. Such reactions run where doses overlap, and are only analogues of those on a surface. The reaction was listed by rule, so the same pair may react faster in another way, and its molecules may never have been made. Each is taken as a monomer, though some, such as BH3 and many of Al's, dimerise. Formulas show which atoms are joined, and no multiple bonds.", "method": {"program": "PySCF 2.15.1, in Gaussian basis sets with density fitting. Elements beyond Kr have scalar-relativistic core potentials, and lighter ones no relativity.", "search": "The learned potential OrbMol-v2 searched each molecule's shapes, conformers and spins. It sought the path from random guesses with the bonds half made, and by drawing the free molecules together, and followed each saddle down on both sides. Isomers of one complex are taken to interconvert freely.", "structures": "The lowest few forms of each molecule and the lowest path's saddles were relaxed in ωB97X-D3(BJ), in def2-TZVP with def2-SVP on C and H. So were that path's intermediates, and the reactants' complex and the deepest one where the potential binds them by over 34 kJ/mol, in one whole spin. That functional also gave the harmonic vibrations (by finite differences), the dipoles, the Mayer bond orders and the Hirshfeld charges, whose free atoms are spherical, spin-restricted Hartree–Fock ones.", "energies": "Single points on those structures in def2-TZVPD, with no counterpoise correction. ωB97M-V is the main method, and each molecule has the spin that is lowest in it. Open shells are unrestricted, and so is a singlet saddle, pair's complex or molecule with a partly filled d shell, where ωB97X-D3(BJ) finds that lower. Those states were tested for stability only in that functional, from which the others start. The d⁰ molecules of Cr, Ru and Os were tested too, unless a doubt says otherwise, but are taken as open shells only where all four functionals prefer that by 8 kJ/mol or more, since exact exchange favours it. Other singlet molecules are restricted and untested. r²SCAN has no exact exchange, and usually puts barriers too low. Spin–orbit coupling is left out, but for the levels of free O, OH and halogen atoms, which are from separate first-order PBE0 runs in our DFT code.", "CCSD(T)": "On restricted Hartree–Fock orbitals with a frozen core, in def2-TZVPP, plus MP2's change on going to def2-QZVPP. It isn't extrapolated to a complete basis. Transition metals' outer s and p shells, and the d shells of Ga to Br and In to I, are correlated in these valence bases with no counterpoise correction, which overbinds their saddles and complexes (by up to 26 kJ/mol, or 39%, in a few tests in MP2).", "thermal_terms": "Ideal gases at 1 bar, of rigid rotors with unscaled harmonic vibrations, each in one conformer. The entropy of modes under about 100 cm⁻¹ is damped by Grimme's formula. All the methods share these terms.", "rates": "Transition-state theory from the free reactants over each saddle, with Eckart's tunnelling. That is in series with their meeting, as hard spheres 5 Å across, and with the products' parting, by detailed balance with such a meeting (or for a single product, with its falling apart at kT/h). They're forward rates, in the limit of high pressure, with any complex in a steady state. An error of 10 kJ/mol changes one eightfold at 300 °C. The shared entropies' error can be tenfold too, and isn't in the spread."}, "known_errors": ["Against measurements on small molecules, ωB97M-V missed three of our five marks. Its reaction enthalpies are off by 7 kJ/mol on average (8%) in 27 cases with no transition metal, which passed, and by 20 (24%) in 14 with one, which missed. Its 16 rates of abstraction are off threefold on average, which passed. Its 12 other rates are off twentyfold, and their changes between like cases by 106%, which missed. The worst are its only two of transition metals: Ti(NMe2)4 with NH3 is ten million times too slow, for no known reason, and Fe(CO)4 with H2, which changes spin, 20,000 times too fast. Its 20 activation energies are off by 7 kJ/mol (42%), which missed. In that order CCSD(T), which lacks that Ti case, is off by 6%, 16%, elevenfold, eightfold and 21%. Four more cases have no calculated rate. Nearly all the rates are of silanes and germanes, and none is of Mo, W, Ru, Rh or Ir, nor of an exchange between centres, a silylation, an addition to an oxo or a transfer of O.", "In 47 random cases with a rate, most of them small, a separate search from other random starts gave one over ten times higher in 1 (2%), by 300,000 times, and over ten times lower in 2.", "DFT refines only the potential's lowest saddle for a stage, unless that fails. "], "molecules": {"Al(C2H5)3": {"spin": "singlet", "reacting_bonds": ["Al–C 1.96 Å, order 1.03"], "charges_e": ["Al +0.57"], "dipole_D": 0.0, "symmetry_number": 3}, "SiH2Cl2": {"spin": "singlet", "reacting_bonds": ["Si–Cl 2.04 Å, order 1.18"], "charges_e": ["Si +0.35"], "dipole_D": 1.23, "symmetry_number": 2}, "Al(C2H5)2Cl": {"spin": "singlet", "reacting_bonds": ["Al–Cl 2.11 Å, order 1.14"], "charges_e": ["Al +0.56"], "dipole_D": 2.16, "symmetry_number": 2}, "SiH2ClCH2CH3": {"spin": "singlet", "reacting_bonds": ["Si–C 1.86 Å, order 1.08"], "charges_e": ["Si +0.34"], "dipole_D": 1.96, "symmetry_number": 1}}, "reaction_enthalpy_at_298_K_kJ_mol": {"ωB97M-V": -95.7, "PW6B95-D3(BJ)": -95.9, "PBE0-D3(BJ)": -96.1, "r²SCAN-D4": -96.7, "CCSD(T)": -96.4, "range": "1.0 kJ/mol, 1% of their mean size", "signs": "agree"}, "of_which_zero_point_kJ_mol": 4.2, "reaction_entropy_at_298_K_J_mol_K": 9.0, "ωB97M-V_reaction_free_energy_at_1_bar_kJ_mol": {"100 °C": -99.3, "200 °C": -100.6, "300 °C": -101.8, "400 °C": -103.1}, "paths": [{"whole_spin": "singlet", "tries": 208, "path": "The lowest found. A lower one may exist.", "stages": [{"saddle_between": "the reactants' complex and the products' complex, by descents on the potential, whose saddle is like this one", "imaginary_mode_cm-1": "120i", "enthalpy_over_the_free_reactants_at_298_K_kJ_mol": {"ωB97M-V": 42.0, "PW6B95-D3(BJ)": 30.4, "PBE0-D3(BJ)": 32.3, "r²SCAN-D4": 37.1, "range": "11.6 kJ/mol, 33% of their mean size", "signs": "agree"}, "of_which_zero_point_kJ_mol": 9.9, "entropy_at_298_K_J_mol_K": -203.1, "parting": ["Al–C 2.16 Å, order 0.47", "Si–Cl 2.33 Å, order 0.64"], "forming": ["Al–Cl 2.25 Å, order 0.68", "Si–C 2.13 Å, order 0.64"], "other_bonds_between_the_two": ["Al–Si 2.77 Å, order 0.15"], "charge_on_the_first_reactants_atoms_e": 0.1, "structure_Å": "Al 0.00 0.00 0.00; C 1.60 0.31 1.41; H 0.62 0.63 1.85; H 2.05 -0.11 2.33; C 2.39 1.54 0.96; H 2.48 2.29 1.76; H 1.92 2.04 0.09; H 3.41 1.25 0.65; C -0.74 1.75 -0.43; H -1.64 1.56 -1.05; H -0.06 2.33 -1.08; C -1.15 2.58 0.80; H -0.27 2.85 1.41; H -1.65 3.53 0.52; H -1.84 2.03 1.45; C -1.10 -1.53 0.53; H -2.00 -1.51 -0.11; H -0.61 -2.49 0.30; C -1.51 -1.48 2.01; H -2.20 -2.30 2.29; H -0.63 -1.56 2.67; H -2.02 -0.53 2.27; Cl 2.64 -3.35 -0.47; Si 2.24 -1.53 0.56; H 3.61 -1.05 0.74; H 1.53 -2.23 1.66; Cl 1.54 -0.68 -1.49"}], "lowest_complexes_found": [{"what": "the products' complex", "enthalpy_over_the_free_reactants_at_298_K_kJ_mol": {"ωB97M-V": -140.0, "PW6B95-D3(BJ)": -140.6, "PBE0-D3(BJ)": -140.6, "r²SCAN-D4": -137.7, "range": "2.9 kJ/mol, 2% of their mean size", "signs": "agree"}, "entropy_at_298_K_J_mol_K": -169.6, "parting": ["Al–C 4.12 Å, order 0.00", "Si–Cl 3.50 Å, order 0.04"], "forming": ["Al–Cl 2.15 Å, order 1.01", "Si–C 1.85 Å, order 1.11"], "other_bonds_between_the_two": ["Al–Cl 2.53 Å, order 0.34"], "charge_on_the_first_reactants_atoms_e": 0.0}, {"what": "the reactants' complex", "enthalpy_over_the_free_reactants_at_298_K_kJ_mol": {"ωB97M-V": -27.6, "PW6B95-D3(BJ)": -28.9, "PBE0-D3(BJ)": -27.3, "r²SCAN-D4": -24.5, "range": "4.4 kJ/mol, 16% of their mean size", "signs": "agree"}, "entropy_at_298_K_J_mol_K": -163.9, "parting": ["Al–C 1.97 Å, order 1.00", "Si–Cl 2.07 Å, order 1.03"], "forming": ["Al–Cl 2.65 Å, order 0.24", "Si–C 3.45 Å, order 0.02"], "charge_on_the_first_reactants_atoms_e": -0.19}]}], "rates": {"°C": [100, 200, 300, 400], "log10_rate_constant_cm3_per_molecule_and_s": {"ωB97M-V": [-22.9, -21.4, -20.3, -19.6], "PW6B95-D3(BJ)": [-21.2, -20.1, -19.3, -18.7], "PBE0-D3(BJ)": [-21.5, -20.3, -19.5, -18.8], "r²SCAN-D4": [-22.2, -20.8, -19.9, -19.2], "range": [1.7, 1.3, 1.0, 0.9]}, "ωB97M-V_log10_chance_per_collision": [-13.3, -11.9, -10.9, -10.2], "ωB97M-V_limited_at_300_°C_by": "a saddle", "ωB97M-V_tunnelling_factor_at_the_highest_saddle": [1.0, 1.0, 1.0, 1.0]}, "run_times": ["search over shapes, conformers and spins, with the learned potential OrbMol-v2, 4 runs (5 to 22 atoms): 13 to 98 s each on 4 vCPUs (AMD EPYC, Intel Xeon).", "ωB97X-D3(BJ) relaxations and vibrations, and single points in four functionals, in PySCF, 2 runs (16 to 22 atoms): 462 to 856 s each on 8 vCPUs (AMD EPYC).", "ωB97X-D3(BJ) relaxations and vibrations, and single points in four functionals, in PySCF, 2 runs (5 to 11 atoms): 66 to 284 s each on 4 vCPUs (AMD EPYC).", "search for a reaction's path, with the learned potential OrbMol-v2, 2 runs (27 atoms): 599 to 1,073 s each on 16 vCPUs (Intel Xeon).", "ωB97X-D3(BJ) saddle search and vibrations, and single points in four functionals, in PySCF (27 atoms): 1,597 s on 16 vCPUs (Intel Xeon).", "ωB97X-D3(BJ) relaxation of a complex, its vibrations, and single points in four functionals, in PySCF, 2 runs (27 atoms): 1,695 to 1,702 s each on 16 vCPUs (AMD EPYC).", "CCSD(T) in a triple-zeta basis, and MP2 in that and a quadruple-zeta one, in PySCF (22 atoms): 1,993 s on 32 vCPUs (AMD EPYC).", "CCSD(T) in a triple-zeta basis, and MP2 in that and a quadruple-zeta one, in PySCF (5 atoms): 63 s on 4 vCPUs (AMD EPYC).", "CCSD(T) in a triple-zeta basis, and MP2 in that and a quadruple-zeta one, in PySCF (16 atoms): 795 s on 16 vCPUs (AMD EPYC).", "CCSD(T) in a triple-zeta basis, and MP2 in that and a quadruple-zeta one, in PySCF (11 atoms): 276 s on 8 vCPUs (AMD EPYC)."]}